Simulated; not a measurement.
{"series": "Ordered monolayers: R = undec-10-enyl; bare anatase TiO₂(101); 5.17 molecules per nm²", "what_changes": "the head", "about": "These values are gathered from the members' own records, and the series may have further members that aren't given here. A pair of members is compared in the methods that have both. The methods disagree on it if two put it in opposite orders, each by more than any stated margin, and it's otherwise too close to tell if one is within that margin. Signs are counted likewise. A percentage is null where the mean size is within the margin. Agreement between methods doesn't show that they're right.", "quantities": [{"quantity": "the energy of the equation, per molecule, in eV", "methods_and_checks": ["Plane-wave PAW DFT in VASP 6.6.1, at 0 K with no vibrations. rev-vdW-DF2 relaxed the structures, and r²SCAN+rVV10, optB88-vdW and BEEF-vdW are single points on those. These calculations missed our marks against measured monolayers, as their changes of work function are off by 69 to 87%, mostly too negative, and their energies are unchecked. A second, harder search of 55 random layers found a packing over 0.1 eV lower for 3 of them, by up to 0.3 eV (16%). It moved their changes of work function, which depend strongly on the packing, by about 0.14 eV (12%) on average, and by up to 1.6 eV."], "members": [{"member": "R–COOH → RCOO* + H*", "rev-vdW-DF2": -1.95, "r²SCAN+rVV10": -2.13, "optB88-vdW": -2.44, "BEEF-vdW": -1.32}, {"member": "R–PO(OH)₂ → RPO₃H* + H*", "note": "Protons moved as it relaxed. In each cell the molecules have given 1 to the face, where by the equation they give 2. The values are of the relaxed structure.", "rev-vdW-DF2": -2.64, "r²SCAN+rVV10": -2.86, "optB88-vdW": -3.16, "BEEF-vdW": -1.89}, {"member": "R–SH → RS* + H*", "note": "Protons moved as it relaxed. In each cell the molecules have given none to the face, where by the equation they give 2. The values are of the relaxed structure.", "rev-vdW-DF2": -1.57, "r²SCAN+rVV10": -1.7, "optB88-vdW": -2.03, "BEEF-vdW": -0.94}], "agreement": {"margin": 0.1, "all methods": {"on_each_member's_sign": {"agree": 3, "disagree": 0}, "on_each_pair's_order": {"agree": 3, "disagree": 0}}, "r²SCAN+rVV10 against rev-vdW-DF2": {"on_each_member's_sign": {"agree": 3, "disagree": 0}, "on_each_pair's_order": {"agree": 3, "disagree": 0}, "mean_difference": -0.177, "mean_absolute_difference_as_percent_of_the_mean_size": 8.6, "mean_absolute_difference_in_changes_between_members_as_percent_of_their_mean_size": 8.4}, "optB88-vdW against rev-vdW-DF2": {"on_each_member's_sign": {"agree": 3, "disagree": 0}, "on_each_pair's_order": {"agree": 3, "disagree": 0}, "mean_difference": -0.49, "mean_absolute_difference_as_percent_of_the_mean_size": 23.9, "mean_absolute_difference_in_changes_between_members_as_percent_of_their_mean_size": 5.6}, "BEEF-vdW against rev-vdW-DF2": {"on_each_member's_sign": {"agree": 3, "disagree": 0}, "on_each_pair's_order": {"agree": 3, "disagree": 0}, "mean_difference": 0.67, "mean_absolute_difference_as_percent_of_the_mean_size": 32.6, "mean_absolute_difference_in_changes_between_members_as_percent_of_their_mean_size": 11.2}}}, {"quantity": "the change of work function, in eV", "methods_and_checks": ["Plane-wave PAW DFT in VASP 6.6.1, at 0 K with no vibrations. rev-vdW-DF2 relaxed the structures, and r²SCAN+rVV10, optB88-vdW and BEEF-vdW are single points on those. These calculations missed our marks against measured monolayers, as their changes of work function are off by 69 to 87%, mostly too negative, and their energies are unchecked. A second, harder search of 55 random layers found a packing over 0.1 eV lower for 3 of them, by up to 0.3 eV (16%). It moved their changes of work function, which depend strongly on the packing, by about 0.14 eV (12%) on average, and by up to 1.6 eV."], "members": [{"member": "R–COOH → RCOO* + H*", "rev-vdW-DF2": -0.41, "r²SCAN+rVV10": -0.33, "optB88-vdW": -0.4, "BEEF-vdW": -0.31}, {"member": "R–PO(OH)₂ → RPO₃H* + H*", "note": "Protons moved as it relaxed. In each cell the molecules have given 1 to the face, where by the equation they give 2. The values are of the relaxed structure.", "rev-vdW-DF2": -1.16, "r²SCAN+rVV10": -1.13, "optB88-vdW": -1.17, "BEEF-vdW": -1.12}, {"member": "R–SH → RS* + H*", "note": "Protons moved as it relaxed. In each cell the molecules have given none to the face, where by the equation they give 2. The values are of the relaxed structure.", "rev-vdW-DF2": -1.85, "r²SCAN+rVV10": -1.89, "optB88-vdW": -1.86, "BEEF-vdW": -1.85}], "agreement": {"margin": 0.3, "all methods": {"on_each_member's_sign": {"agree": 3, "disagree": 0}, "on_each_pair's_order": {"agree": 3, "disagree": 0}}, "r²SCAN+rVV10 against rev-vdW-DF2": {"on_each_member's_sign": {"agree": 3, "disagree": 0}, "on_each_pair's_order": {"agree": 3, "disagree": 0}, "mean_difference": 0.0233, "mean_absolute_difference_as_percent_of_the_mean_size": 4.4, "mean_absolute_difference_in_changes_between_members_as_percent_of_their_mean_size": 8.3}, "optB88-vdW against rev-vdW-DF2": {"on_each_member's_sign": {"agree": 3, "disagree": 0}, "on_each_pair's_order": {"agree": 3, "disagree": 0}, "mean_difference": -0.00333, "mean_absolute_difference_as_percent_of_the_mean_size": 0.9, "mean_absolute_difference_in_changes_between_members_as_percent_of_their_mean_size": 1.4}, "BEEF-vdW against rev-vdW-DF2": {"on_each_member's_sign": {"agree": 3, "disagree": 0}, "on_each_pair's_order": {"agree": 3, "disagree": 0}, "mean_difference": 0.0467, "mean_absolute_difference_as_percent_of_the_mean_size": 4.1, "mean_absolute_difference_in_changes_between_members_as_percent_of_their_mean_size": 6.9}}}]}